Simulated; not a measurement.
{"reaction": "SiH3I + AlH3 → SiH4 + AlH2I", "what": "Exchange of ligands in the gas: I on Si changes places with H on the Al of AlH3.", "about": "One reaction of two uncharged molecules in the gas. The first is a precursor for atomic layer or chemical vapour deposition, a fragment of one or the product of its earlier exchanges, and the other a co-reactant, etchant, by-product or radical that it may meet. Such reactions run where doses overlap, and are only analogues of those on a surface. The reaction was listed by rule, so the same pair may react faster in another way, and its molecules may never have been made. Each is taken as a monomer, though some, such as BH3 and many of Al's, dimerise. Formulas show which atoms are joined, and no multiple bonds.", "method": {"program": "PySCF 2.15.1, in Gaussian basis sets with density fitting. Elements beyond Kr have scalar-relativistic core potentials, and lighter ones no relativity.", "search": "The learned potential OrbMol-v2 searched each molecule's shapes, conformers and spins. It sought the path from random guesses with the bonds half made, and by drawing the free molecules together, and followed each saddle down on both sides. Isomers of one complex are taken to interconvert freely.", "structures": "The lowest few forms of each molecule and the lowest path's saddles were relaxed in ωB97X-D3(BJ), in def2-TZVP with def2-SVP on C and H. So were that path's intermediates, and the reactants' complex and the deepest one where the potential binds them by over 34 kJ/mol, in one whole spin. That functional also gave the harmonic vibrations (by finite differences), the dipoles, the Mayer bond orders and the Hirshfeld charges, whose free atoms are spherical, spin-restricted Hartree–Fock ones.", "energies": "Single points on those structures in def2-TZVPD, with no counterpoise correction. ωB97M-V is the main method, and each molecule has the spin that is lowest in it. Open shells are unrestricted, and so is a singlet saddle, pair's complex or molecule with a partly filled d shell, where ωB97X-D3(BJ) finds that lower. Those states were tested for stability only in that functional, from which the others start. The d⁰ molecules of Cr, Ru and Os were tested too, unless a doubt says otherwise, but are taken as open shells only where all four functionals prefer that by 8 kJ/mol or more, since exact exchange favours it. Other singlet molecules are restricted and untested. r²SCAN has no exact exchange, and usually puts barriers too low. Spin–orbit coupling is left out, but for the levels of free O, OH and halogen atoms, which are from separate first-order PBE0 runs in our DFT code.", "CCSD(T)": "On restricted Hartree–Fock orbitals with a frozen core, in def2-TZVPP, plus MP2's change on going to def2-QZVPP. It isn't extrapolated to a complete basis. Transition metals' outer s and p shells, and the d shells of Ga to Br and In to I, are correlated in these valence bases with no counterpoise correction, which overbinds their saddles and complexes (by up to 26 kJ/mol, or 39%, in a few tests in MP2).", "thermal_terms": "Ideal gases at 1 bar, of rigid rotors with unscaled harmonic vibrations, each in one conformer. The entropy of modes under about 100 cm⁻¹ is damped by Grimme's formula. All the methods share these terms.", "rates": "Transition-state theory from the free reactants over each saddle, with Eckart's tunnelling. That is in series with their meeting, as hard spheres 5 Å across, and with the products' parting, by detailed balance with such a meeting (or for a single product, with its falling apart at kT/h). They're forward rates, in the limit of high pressure, with any complex in a steady state. An error of 10 kJ/mol changes one eightfold at 300 °C. The shared entropies' error can be tenfold too, and isn't in the spread."}, "known_errors": ["Against measurements on small molecules, ωB97M-V missed three of our five marks. Its reaction enthalpies are off by 7 kJ/mol on average (8%) in 27 cases with no transition metal, which passed, and by 20 (24%) in 14 with one, which missed. Its 16 rates of abstraction are off threefold on average, which passed. Its 12 other rates are off twentyfold, and their changes between like cases by 106%, which missed. The worst are its only two of transition metals: Ti(NMe2)4 with NH3 is ten million times too slow, for no known reason, and Fe(CO)4 with H2, which changes spin, 20,000 times too fast. Its 20 activation energies are off by 7 kJ/mol (42%), which missed. In that order CCSD(T), which lacks that Ti case, is off by 6%, 16%, elevenfold, eightfold and 21%. Four more cases have no calculated rate. Nearly all the rates are of silanes and germanes, and none is of Mo, W, Ru, Rh or Ir, nor of an exchange between centres, a silylation, an addition to an oxo or a transfer of O.", "In 47 random cases with a rate, most of them small, a separate search from other random starts gave one over ten times higher in 1 (2%), by 300,000 times, and over ten times lower in 2.", "DFT refines only the potential's lowest saddle for a stage, unless that fails. "], "molecules": {"SiH3I": {"spin": "singlet", "reacting_bonds": ["Si–I 2.42 Å, order 1.14"], "charges_e": ["Si +0.28"], "dipole_D": 1.18, "symmetry_number": 3}, "AlH3": {"spin": "singlet", "reacting_bonds": ["Al–H 1.59 Å, order 0.95"], "charges_e": ["Al +0.49"], "dipole_D": 0.0, "symmetry_number": 6}, "SiH4": {"spin": "singlet", "reacting_bonds": ["Si–H 1.48 Å, order 0.96"], "charges_e": ["Si +0.29"], "dipole_D": 0.0, "symmetry_number": 12}, "AlH2I": {"spin": "singlet", "reacting_bonds": ["Al–I 2.45 Å, order 1.20"], "charges_e": ["Al +0.46"], "dipole_D": 1.02, "symmetry_number": 2}}, "reaction_enthalpy_at_298_K_kJ_mol": {"ωB97M-V": -75.1, "PW6B95-D3(BJ)": -76.2, "PBE0-D3(BJ)": -75.1, "r²SCAN-D4": -78.4, "CCSD(T)": -77.7, "range": "3.3 kJ/mol, 4% of their mean size", "signs": "agree"}, "of_which_zero_point_kJ_mol": 3.4, "reaction_entropy_at_298_K_J_mol_K": -0.7, "ωB97M-V_reaction_free_energy_at_1_bar_kJ_mol": {"100 °C": -74.8, "200 °C": -74.7, "300 °C": -74.6, "400 °C": -74.4}, "paths": [{"whole_spin": "singlet", "tries": 192, "path": "The lowest found. A lower one may exist.", "stages": [{"saddle_between": "the reactants' complex and the products' complex, by descents in DFT", "imaginary_mode_cm-1": "251i", "enthalpy_over_the_free_reactants_at_298_K_kJ_mol": {"ωB97M-V": 8.3, "PW6B95-D3(BJ)": -5.0, "PBE0-D3(BJ)": -8.4, "r²SCAN-D4": -7.9, "CCSD(T)": 8.8, "range": "17.2 kJ/mol, of values near zero", "signs": "differ"}, "of_which_zero_point_kJ_mol": 10.2, "entropy_at_298_K_J_mol_K": -130.3, "parting": ["Si–I 2.73 Å, order 0.66", "Al–H 1.67 Å, order 0.46"], "forming": ["Si–H 1.71 Å, order 0.45", "Al–I 2.60 Å, order 0.67"], "other_bonds_between_the_two": ["Si–Al 2.98 Å, order 0.20"], "charge_on_the_first_reactants_atoms_e": 0.07, "structure_Å": "Si 0.00 0.00 0.00; H 0.82 1.18 -0.35; H 0.67 -1.16 -0.66; H 0.00 -0.40 1.43; I -1.92 -0.49 -1.87; Al -2.50 1.57 -0.40; H -2.08 2.90 -1.15; H -3.82 1.32 0.42; H -1.21 1.07 0.54"}], "lowest_complexes_found": [{"what": "the reactants' complex", "enthalpy_over_the_free_reactants_at_298_K_kJ_mol": {"ωB97M-V": -32.7, "PW6B95-D3(BJ)": -37.3, "PBE0-D3(BJ)": -38.7, "r²SCAN-D4": -35.3, "range": "6.0 kJ/mol, 17% of their mean size", "signs": "agree"}, "entropy_at_298_K_J_mol_K": -115.9, "parting": ["Si–I 2.46 Å, order 1.03", "Al–H 1.60 Å, order 0.91"], "forming": ["Si–H 2.93 Å, order 0.04", "Al–I 2.82 Å, order 0.36"], "charge_on_the_first_reactants_atoms_e": 0.25}]}], "rates": {"°C": [100, 200, 300, 400], "log10_rate_constant_cm3_per_molecule_and_s": {"ωB97M-V": [-14.4, -14.0, -13.7, -13.5], "PW6B95-D3(BJ)": [-12.5, -12.5, -12.5, -12.4], "PBE0-D3(BJ)": [-12.1, -12.2, -12.2, -12.2], "r²SCAN-D4": [-12.1, -12.2, -12.2, -12.2], "CCSD(T)": [-14.5, -14.0, -13.7, -13.5], "range": [2.4, 1.8, 1.5, 1.3]}, "ωB97M-V_log10_chance_per_collision": [-5.0, -4.7, -4.4, -4.2], "ωB97M-V_limited_at_300_°C_by": "a saddle", "ωB97M-V_tunnelling_factor_at_the_highest_saddle": [1.0, 1.0, 1.0, 1.0]}, "run_times": ["search over shapes, conformers and spins, with the learned potential OrbMol-v2, 4 runs (4 to 5 atoms): 10 to 15 s each on 4 vCPUs (AMD EPYC, Intel Xeon).", "ωB97X-D3(BJ) relaxations and vibrations, and single points in four functionals, in PySCF, 4 runs (4 to 5 atoms): 15 to 50 s each on 4 vCPUs (AMD EPYC).", "search for a reaction's path, with the learned potential OrbMol-v2, 2 runs (9 atoms): 108 to 346 s each on 16 vCPUs (AMD EPYC, Intel Xeon).", "ωB97X-D3(BJ) saddle search and vibrations, and single points in four functionals, in PySCF (9 atoms): 629 s on 8 vCPUs (AMD EPYC).", "ωB97X-D3(BJ) relaxation of a complex, its vibrations, and single points in four functionals, in PySCF (9 atoms): 205 s on 8 vCPUs (AMD EPYC).", "CCSD(T) in a triple-zeta basis, and MP2 in that and a quadruple-zeta one, in PySCF (9 atoms): 354 s on 8 vCPUs (AMD EPYC).", "CCSD(T) in a triple-zeta basis, and MP2 in that and a quadruple-zeta one, in PySCF, 4 runs (4 to 5 atoms): 7 to 39 s each on 4 vCPUs (AMD EPYC)."]}